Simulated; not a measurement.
{"formula": "Sc2Se5O13", "space_group": "P-1", "property": "effective masses", "method": {"name": "r²SCAN+rVV10 without spin–orbit coupling or phonons, as the bare bands' conductivity masses, averaged over each edge's carriers at 300 K", "program": "The DFT code and BoltzTraP2 26.3.1"}, "notes": ["A carrier's mass is the harmonic mean over directions.", "The distance to the next band is the least at one k-point, among the states within 0.1 eV of the edge.", "Coordinates of k are in the reciprocal axes of the conventional cell.", "The remaining notes are on the crystal's structure and ground state.", "The gap in r²SCAN+rVV10 is typically 20 to 30% too narrow, by our tests."], "caution": "Some of these results are doubtful; see the notes after them.", "structure": {"cell": {"a": 6.5, "b": 8.195, "c": 10.257, "alpha": 89.05, "beta": 87.12, "gamma": 75.34}, "sites": [["Sc", "2i", 0.0046, 0.2555, 0.2574], ["Sc", "2i", 0.4467, 0.4703, 0.3129], ["Se", "2i", 0.1117, 0.3566, 0.6325], ["Se", "2i", 0.1686, 0.8081, 0.1475], ["Se", "2i", 0.2818, 0.3777, 0.0024], ["Se", "2i", 0.2897, 0.8692, 0.4961], ["Se", "2i", 0.4441, 0.9001, 0.7959], ["O", "2i", 0.0531, 0.3461, 0.0738], ["O", "2i", 0.0591, 0.8232, 0.5534], ["O", "2i", 0.069, 0.2571, 0.7851], ["O", "2i", 0.0856, 0.0125, 0.1822], ["O", "2i", 0.1246, 0.4982, 0.3779], ["O", "2i", 0.2352, 0.4937, 0.6973], ["O", "2i", 0.3092, 0.7476, 0.7881], ["O", "2i", 0.3307, 0.2195, 0.2795], ["O", "2i", 0.3412, 0.7377, 0.2653], ["O", "2i", 0.3452, 0.9883, 0.623], ["O", "2i", 0.3553, 0.4949, 0.1178], ["O", "2i", 0.4585, 0.1811, 0.0249], ["O", "2i", 0.4616, 0.6722, 0.5125]], "relaxed_in": "r²SCAN+rVV10", "starting_structure": "a guess, made by putting other elements into another crystal's structure, and relaxing or resizing it with learned potentials"}, "values": {"electron_mass_mₑ": 4.6, "electron_masses_by_direction_mₑ": {"at 16° from [111]": 3.5, "at 15° from [01−1]": 4.7, "at 14° from [1−10]": 6.5}, "electron_mass_within_layers_mₑ": 4.6, "electron_density_of_states_mass_mₑ": 5.6, "effective_density_of_conduction_states_at_300_K_per_cm3": 3.3e+20, "conduction_bottom_at": "near k = (0.41, 0.19, 0.02)", "distance_to_the_next_conduction_band_eV": 0.01, "hole_mass_mₑ": 2.2, "hole_masses_by_direction_mₑ": {"at 9° from [101]": 1.1, "at 9° from [1−10]": 3.7, "at 12° from [11−1]": 6.2}, "hole_mass_within_layers_mₑ": 2.9, "hole_density_of_states_mass_mₑ": 3.2, "effective_density_of_valence_states_at_300_K_per_cm3": 1.4e+20, "valence_top_at": "zone-boundary point k = (0.5, 0, 0)", "distance_to_the_next_valence_band_eV": 0.15}, "ground_state": {"method": "r²SCAN+rVV10", "program": "dft", "energy_above_hull_meV_per_atom": 0, "magnetic_order": "none"}, "notes_on_the_results": {"on_the_method": {"known_error": "We have no test on bands as narrow as its electrons', whose masses depend strongly on the functional, and whose real carriers often hop as small polarons, while in our tests the holes' masses of nine semiconductors were 13% off HSE06's."}}, "run_times": {"this_property": ["r²SCAN+rVV10 single point with band energies, 6 runs (40 atoms, 18 k-points): from 10 s (bands at 1 k-point) to 2.0 min (bands at 320 k-points) on 16 vCPUs (AMD EPYC), summing to 6.5 min.", "BoltzTraP2, band interpolation and Boltzmann transport (40 atoms, 8 bands, 577 irreducible k-points): 8 s on 4 vCPUs (AMD EPYC).", "Together these used 1.8 vCPU-hours."]}}